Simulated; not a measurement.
{"solid": "V3B4", "about": "A crystal that was calculated as a possible film or rival in conductors' atomic layer deposition. It may be unstable, or no solid at these temperatures. It was relaxed from a database's structure, with no shaking. No other forms were searched, so this needn't be the lowest or the usual one.", "method": "Plane-wave PAW DFT, with no Hubbard U or spin–orbit coupling. rev-vdW-DF2 made the structures, and the other functionals are single points on those. Each energy had a search for lower electronic states, and is extrapolated to no smearing. optB88-vdW is close kin to rev-vdW-DF2, so their agreement shows little, and RPBE has no dispersion, which leaves layered and molecular crystals strained or unbound. Every functional's thermal terms come from rev-vdW-DF2's harmonic phonons (by phonopy), at a fixed volume, with no electronic, magnetic or configurational entropy. Melting, sublimation and other changes of phase are ignored.", "lab_check": "This sort of solid hasn't been checked against measurements here.", "formation_in_eV_an_atom": {"from": "solid V and α-boron", "static_energy": {"rev-vdW-DF2": -0.828, "r²SCAN+rVV10": -0.889, "optB88-vdW": -0.786, "RPBE": -0.812}, "agreement_on_that": "The methods agree on the sign, and range over 0.10 eV an atom, or 12% of their mean.", "enthalpy_at_298_K": {"rev-vdW-DF2": -0.83, "r²SCAN+rVV10": -0.891, "optB88-vdW": -0.788, "RPBE": -0.814}, "free_energy_at_200_°C": {"rev-vdW-DF2": -0.803, "r²SCAN+rVV10": -0.865, "optB88-vdW": -0.762, "RPBE": -0.787}, "free_energy_at_300_°C": {"rev-vdW-DF2": -0.798, "r²SCAN+rVV10": -0.859, "optB88-vdW": -0.756, "RPBE": -0.782}, "free_energy_at_400_°C": {"rev-vdW-DF2": -0.792, "r²SCAN+rVV10": -0.853, "optB88-vdW": -0.751, "RPBE": -0.776}}, "in_rev-vdW-DF2": {"space_group": "Immm (71)", "volume_in_Å³_an_atom": 8.47, "shortest_distances_in_Å": {"B–B": 1.727, "B–V": 2.21, "V–V": 2.682}, "structure": {"cell": {"a_Å": 2.969, "b_Å": 3.031, "c_Å": 6.918, "alpha": 102.651, "beta": 102.392, "gamma": 90.0}, "fractional_positions": "V 0.5000 0.0000 0.0000; V 0.8123 0.8123 0.6246; V 0.1877 0.1877 0.3754; B 0.3634 0.3634 0.7268; B 0.6366 0.6366 0.2732; B 0.9344 0.4344 0.8688; B 0.0656 0.5656 0.1312"}, "phonons": {"atoms_in_the_supercell": 56, "highest_in_cm⁻¹_with_no_LO–TO_splitting": 907, "zero_point_energy_in_eV_an_atom": 0.092, "entropy_at_298_K_in_J/K_a_mole_of_formula_units": 78.6}}, "run_times": ["rev-vdW-DF2 relaxation of a crystal (7 atoms): 11 s on 16 vCPUs (AMD EPYC).", "rev-vdW-DF2 single point, with a search for lower electronic states (7 atoms): 28 s on 16 vCPUs (AMD EPYC).", "r²SCAN+rVV10 single point, with a search for lower electronic states (7 atoms): 37 s on 16 vCPUs (AMD EPYC).", "optB88-vdW single point, with a search for lower electronic states (7 atoms): 25 s on 16 vCPUs (AMD EPYC).", "RPBE single point, with a search for lower electronic states (7 atoms): 26 s on 16 vCPUs (AMD EPYC).", "rev-vdW-DF2 forces for phonopy's finite displacements, in the DFT code (56 atoms): 315 s on 16 vCPUs (AMD EPYC)."]}